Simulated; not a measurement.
{"material": "F-43m InSb(110) on P4mm BaTiO₃(110)", "family": "junctions of semiconductors and insulators", "design": {"substrate": "BaTiO3", "film": "InSb", "fit": 1}, "method": "One abrupt interface between two stoichiometric slabs in vacuum, at 0 K, with the film strained to the substrate. Indices are on the axes of each space group's standard setting. Each crystal was relaxed beforehand in r²SCAN+rVV10 in VASP. The learned potential PET-MAD ranked its faces and endings, and with D3 chose the arrangement, and but for magnetic metals and some other magnets set the film's thinning and inner displacements and each slab's far face, which DFT holds as they are. r²SCAN+rVV10 in our DFT code (PAW, 480 eV, dipole correction) relaxed up to 6 Å on each side of the interface, and the same atoms of each slab alone, for up to three pairs of endings. The values are those of the pair with the highest work of separation less the cost of its two cuts, which is the potential's less what the bare slabs gain in DFT. Band edges are those of the unstrained bulk crystals in HSE06, plus any spin–orbit shift from r²SCAN in VASP, lined up by the atoms' potentials in each slab's middle, and followed to the interface along any field there.", "check_against_measurements": {"summary": "The valence offsets were compared with published measurements on 103 pairs, whatever face was measured, and the conduction offsets on 40, many of them derived from measured gaps. They were 0.91 and 0.93 eV off (root mean square). Half of the valence offsets were within 0.38 eV, but 19 missed by over 1 eV, and the worst by 3.9 eV. Sorted afterwards, those with a face that is said to be made neutral by a partly filled plane, or with a warning of a field, did no better than predicting no change, and those with a gap of over 6 eV were about 1.2 eV off. The work and the dipole are unchecked. About a fifth of the library was added after this comparison: most of its magnets, ordered alloys and semimetals, every crystal of over 24 atoms, and those with Pr, Nd or a noble gas.", "properties": {"valence offset": {"bar": "missed, with a mean error in a change of 0.92 eV, against a bar of 0.35 and 1.76 for predicting no change", "least_change_taken_as_resolved": "0.95 eV"}, "conduction offset": {"bar": "missed, with a mean error in a change of 0.70 eV, against a bar of 0.35 and 1.42 for predicting no change", "least_change_taken_as_resolved": "0.95 eV"}}}, "known_limit": "Our DFT code often warns that a k-mesh, which is shifted off Γ, lacks the crystal's symmetry. For 107 bulk crystals with that warning, the HSE06 gaps were within 0.1 eV of VASP's. Its effect on the slabs is untested.", "warnings": ["Nothing tests how far the two crystals would react in time, or whether this interface could be grown. Other faces, endings or oxygen contents can give very different values."], "caution": "Some of these results are doubtful; see the notes after them.", "substrate": {"formula": "BaTiO3", "space_group": "P4mm", "lattice_lengths_A": [3.976, 3.976, 4.038], "face": "(110)", "cells_in_the_ending": 1, "outer_planes_before_relaxing": "O, BaTiO at 1.4 Å, O₂ at 2.8 Å (the cut goes through a plane of O₂, and leaves it partly filled, with O)", "on_the_relaxed_bare_face": "each element's outermost atom lies at a depth of 0.0 Å for O, 1.0 Å for Ba and 1.2 Å for Ti", "hse06_gap_eV": 3.28, "r2scan_rvv10_gap_without_spin_orbit_coupling_eV": 2.21, "spin_orbit_coupling_included": true, "bare_ionisation_energy_eV": 6.91, "bare_electron_affinity_eV": 3.62}, "film": {"formula": "InSb", "space_group": "F-43m", "lattice_lengths_A": [6.528, 6.528, 6.528], "face": "(110)", "cells_in_the_ending": 1, "outer_planes_before_relaxing": "InSb, InSb at 2.3 Å", "on_the_relaxed_bare_face": "each element's outermost atom lies at a depth of 0.0 Å for Sb and 0.8 Å for In", "note": "The lattice lengths are the unstrained crystal's, and the bare levels the strained film's.", "hse06_gap_eV": 0.09, "r2scan_rvv10_gap_without_spin_orbit_coupling_eV": 0.09, "spin_orbit_coupling_included": true, "bare_ionisation_energy_eV": 4.6, "bare_electron_affinity_eV": 4.51}, "fit": "3 cells of InSb(110) on 4 of BaTiO₃(110), with [1-1-2] along [001], in 90.8 Å² and 200 atoms; the film is strained by +1.0% and −0.5% in the plane and −0.2% along its normal", "values": {"valence_offset_eV": 2.98, "conduction_offset_eV": -0.21, "work_of_separation_J_per_m2": 0.63, "shortest_distance_across_A": 2.13, "interface_dipole_eV": 0.67, "alignment": "straddling (type I), with the lower conduction edge in InSb and the higher valence edge in InSb"}, "standard_errors": {}, "definitions": {"valence_offset_eV": "The film's valence edge less the substrate's.", "conduction_offset_eV": "The film's conduction edge less the substrate's.", "work_of_separation_J_per_m2": "The energy to part the interface into two relaxed slabs, with the film still strained.", "shortest_distance_across_A": "The shortest distance between an atom of the substrate and one of the film.", "interface_dipole_eV": "How far joining raises the film's levels against the substrate's, from where a common vacuum level puts them."}, "search": ["the learned potential PET-MAD, with D3's dispersion, relaxed 32 placings, and has a work of separation of 0.68 J/m² for this one", "BaTiO₃ ends, before relaxing and in one cell of its face, in O, BaTiO at 1.4 Å, O₂ at 2.8 Å (the cut goes through a plane of O₂, and leaves it partly filled, with O)", "InSb ends, before relaxing and in one cell of its face, in InSb, InSb at 2.3 Å"], "other_endings": [], "bonding": "shortest distance across 2.13 Å (In–O, the film's atom first); contacts within 1.17 times their covalent radii and 0.7 Å of both atoms' shortest: In–O 2.2 per nm² at 2.13–2.16 Å, Sb–Ba 4.4 per nm² at 3.52–3.97 Å, In–Ba 1.1 per nm² at 3.99 Å", "structure": {"cell_A": [[8.076, 0.0, 0.0], [0.0, 11.246, 0.0], [0.0, 0.0, 56.0]], "symbols": "O Ba Ti O O O Ba Ti O O O Ba Ti O O O Ba Ti O O O Ba Ti O O O Ba Ti O O O Ba Ti O O O Ba Ti O O O Ba Ti O O O Ba Ti O O O Ba Ti O O O Ba Ti O O O Ba Ti O O O Ba Ti O O O Ba Ti O O O Ba Ti O O O Ba Ti O O O Ba Ti O O O Ba Ti O O O Ba Ti O O O Ba Ti O O O Ba Ti O O O Ba Ti O O O Ba Ti O O O Ba Ti O O O Ba Ti O O O Ba Ti O O O Ba Ti O O In Sb In Sb In Sb In Sb In Sb In Sb In Sb In Sb In Sb In Sb In Sb In Sb In Sb In Sb In Sb In Sb In Sb In Sb In Sb In Sb In Sb In Sb In Sb In Sb In Sb In Sb In Sb In Sb In Sb In Sb", "substrate_atoms": 140, "positions_from_the_learned_potential_A": [[1.97, 1.4, 6.93], [8.07, 11.24, 7.95], [2.06, 2.59, 8.2], [3.96, 2.93, 8.12], [1.96, 4.35, 9.44], [1.98, 1.46, 9.6], [0.02, 2.79, 10.95], [2.1, 11.16, 10.91], [3.95, 11.24, 10.91], [1.97, 1.41, 12.34], [1.97, 4.22, 12.34], [0.01, 0.0, 13.74], [2.09, 2.81, 13.74], [3.95, 2.81, 13.74], [1.97, 4.22, 15.15], [1.97, 1.41, 15.15], [0.01, 2.81, 16.55], [2.09, 0.0, 16.55], [3.95, 0.0, 16.55], [1.97, 1.41, 17.96], [1.97, 4.22, 17.96], [0.01, 0.0, 19.36], [2.09, 2.81, 19.36], [3.95, 2.81, 19.36], [1.98, 4.23, 20.82], [1.97, 1.44, 20.77], [0.02, 2.82, 22.13], [2.12, 11.16, 22.23], [3.97, 0.0, 22.22], [1.97, 1.46, 23.53], [1.95, 4.33, 23.69], [8.07, 0.03, 25.17], [2.07, 2.71, 24.81], [3.89, 2.94, 24.96], [1.79, 1.67, 26.27], [1.97, 7.02, 6.93], [8.07, 5.62, 7.95], [2.06, 8.22, 8.2], [3.96, 8.55, 8.12], [1.96, 9.98, 9.44], [1.98, 7.08, 9.6], [0.02, 8.41, 10.95], [2.1, 5.54, 10.91], [3.95, 5.61, 10.91], [1.97, 7.03, 12.34], [1.97, 9.84, 12.34], [0.01, 5.62, 13.74], [2.09, 8.43, 13.74], [3.95, 8.43, 13.74], [1.97, 9.84, 15.15], [1.97, 7.03, 15.15], [0.01, 8.43, 16.55], [2.09, 5.62, 16.55], [3.95, 5.62, 16.55], [1.97, 7.03, 17.96], [1.97, 9.84, 17.96], [0.01, 5.62, 19.36], [2.09, 8.43, 19.36], [3.95, 8.43, 19.36], [1.98, 9.84, 20.83], [1.98, 7.03, 20.77], [0.04, 8.45, 22.18], [2.1, 5.64, 22.16], [3.96, 5.63, 22.21], [1.99, 7.09, 23.49], [1.97, 10.0, 23.69], [0.04, 5.62, 24.92], [2.09, 8.19, 25.06], [3.97, 8.44, 24.99], [2.03, 6.84, 26.14], [6.01, 1.4, 6.93], [4.04, 11.24, 7.95], [6.1, 2.59, 8.2], [8.0, 2.93, 8.12], [5.99, 4.35, 9.44], [6.02, 1.46, 9.6], [4.05, 2.79, 10.95], [6.14, 11.16, 10.91], [7.98, 11.24, 10.91], [6.01, 1.41, 12.34], [6.01, 4.22, 12.34], [4.05, 0.0, 13.74], [6.13, 2.81, 13.74], [7.99, 2.81, 13.74], [6.01, 4.22, 15.15], [6.01, 1.41, 15.15], [4.05, 2.81, 16.55], [6.13, 0.0, 16.55], [7.99, 0.0, 16.55], [6.01, 1.41, 17.96], [6.01, 4.22, 17.96], [4.05, 0.0, 19.36], [6.13, 2.81, 19.36], [7.99, 2.81, 19.36], [6.01, 4.22, 20.82], [6.01, 1.41, 20.82], [4.03, 2.81, 22.14], [6.12, 11.24, 22.11], [7.95, 0.02, 22.24], [5.96, 1.35, 23.7], [5.95, 4.24, 23.68], [4.05, 11.2, 25.28], [6.09, 2.74, 24.85], [7.92, 2.9, 24.93], [5.79, 1.93, 26.55], [6.01, 7.02, 6.93], [4.04, 5.62, 7.95], [6.1, 8.22, 8.2], [8.0, 8.55, 8.12], [5.99, 9.98, 9.44], [6.02, 7.08, 9.6], [4.05, 8.41, 10.95], [6.14, 5.54, 10.91], [7.98, 5.61, 10.91], [6.01, 7.03, 12.34], [6.01, 9.84, 12.34], [4.05, 5.62, 13.74], [6.13, 8.43, 13.74], [7.99, 8.43, 13.74], [6.01, 9.84, 15.15], [6.01, 7.03, 15.15], [4.05, 8.43, 16.55], [6.13, 5.62, 16.55], [7.99, 5.62, 16.55], [6.01, 7.03, 17.96], [6.01, 9.84, 17.96], [4.05, 5.62, 19.36], [6.13, 8.43, 19.36], [7.99, 8.43, 19.36], [6.02, 9.86, 20.81], [6.01, 7.05, 20.84], [4.04, 8.43, 22.2], [6.11, 5.64, 22.18], [7.96, 5.63, 22.2], [6.0, 6.97, 23.73], [6.01, 9.86, 23.61], [4.06, 5.64, 25.04], [6.15, 8.59, 24.88], [8.02, 8.42, 24.95], [6.08, 9.66, 26.39], [0.73, 4.95, 48.25], [0.49, 2.28, 49.07], [4.34, 5.26, 46.57], [7.02, 6.19, 46.49], [0.34, 5.24, 44.21], [0.33, 2.42, 44.21], [4.38, 5.24, 41.91], [7.06, 6.16, 41.91], [0.34, 5.24, 39.6], [0.33, 2.42, 39.6], [4.38, 5.24, 37.3], [7.06, 6.16, 37.3], [0.34, 5.24, 35.0], [0.33, 2.42, 35.0], [4.38, 5.24, 32.69], [7.06, 6.16, 32.69], [0.16, 5.25, 30.31], [0.47, 2.44, 30.33], [4.53, 5.12, 28.81], [6.89, 6.19, 27.98], [3.42, 8.7, 48.25], [3.19, 6.03, 49.07], [7.03, 9.01, 46.57], [1.64, 9.94, 46.49], [3.03, 8.99, 44.21], [3.02, 6.16, 44.21], [7.07, 8.99, 41.91], [1.68, 9.91, 41.91], [3.03, 8.99, 39.6], [3.02, 6.16, 39.6], [7.07, 8.99, 37.3], [1.68, 9.91, 37.3], [3.03, 8.99, 35.0], [3.02, 6.16, 35.0], [7.07, 8.99, 32.69], [1.68, 9.91, 32.69], [2.98, 9.05, 30.34], [2.79, 6.24, 30.57], [7.07, 9.01, 28.18], [1.77, 9.69, 27.84], [6.11, 1.2, 48.25], [5.88, 9.78, 49.07], [1.65, 1.52, 46.57], [4.33, 2.44, 46.49], [5.73, 1.49, 44.21], [5.72, 9.91, 44.21], [1.69, 1.49, 41.91], [4.37, 2.42, 41.91], [5.73, 1.49, 39.6], [5.72, 9.91, 39.6], [1.69, 1.49, 37.3], [4.37, 2.42, 37.3], [5.73, 1.49, 35.0], [5.72, 9.91, 35.0], [1.69, 1.49, 32.69], [4.37, 2.42, 32.69], [5.91, 1.45, 30.51], [5.68, 9.92, 30.42], [2.0, 1.21, 28.31], [4.64, 2.38, 28.15]], "relaxed_positions_A": [[1.97, 1.4, 6.93], [8.07, 11.24, 7.95], [2.06, 2.59, 8.2], [3.96, 2.93, 8.12], [1.96, 4.35, 9.44], [1.98, 1.46, 9.6], [0.02, 2.79, 10.95], [2.1, 11.16, 10.91], [3.95, 11.24, 10.91], [1.97, 1.41, 12.34], [1.97, 4.22, 12.34], [0.01, 0.0, 13.74], [2.09, 2.81, 13.74], [3.95, 2.81, 13.74], [1.97, 4.22, 15.15], [1.97, 1.41, 15.15], [0.01, 2.81, 16.55], [2.09, 0.0, 16.55], [3.95, 0.0, 16.55], [1.97, 1.41, 17.96], [1.97, 4.22, 17.96], [0.01, 0.0, 19.36], [2.09, 2.81, 19.36], [3.95, 2.81, 19.36], [1.97, 4.24, 20.81], [1.97, 1.45, 20.74], [0.01, 2.82, 22.13], [2.13, 11.15, 22.23], [3.96, -0.0, 22.18], [1.95, 1.44, 23.52], [1.99, 4.35, 23.7], [8.08, 0.02, 25.16], [2.07, 2.69, 24.8], [3.95, 2.84, 24.9], [1.78, 1.73, 26.29], [1.97, 7.02, 6.93], [8.07, 5.62, 7.95], [2.06, 8.22, 8.2], [3.96, 8.55, 8.12], [1.96, 9.98, 9.44], [1.98, 7.08, 9.6], [0.02, 8.41, 10.95], [2.1, 5.54, 10.91], [3.95, 5.61, 10.91], [1.97, 7.03, 12.34], [1.97, 9.84, 12.34], [0.01, 5.62, 13.74], [2.09, 8.43, 13.74], [3.95, 8.43, 13.74], [1.97, 9.84, 15.15], [1.97, 7.03, 15.15], [0.01, 8.43, 16.55], [2.09, 5.62, 16.55], [3.95, 5.62, 16.55], [1.97, 7.03, 17.96], [1.97, 9.84, 17.96], [0.01, 5.62, 19.36], [2.09, 8.43, 19.36], [3.95, 8.43, 19.36], [1.98, 9.84, 20.8], [1.97, 7.04, 20.76], [0.02, 8.43, 22.17], [2.1, 5.62, 22.17], [3.94, 5.65, 22.19], [1.98, 7.08, 23.5], [1.98, 9.97, 23.65], [0.0, 5.61, 25.0], [2.07, 8.17, 25.04], [3.95, 8.42, 24.99], [2.01, 6.84, 26.16], [6.01, 1.4, 6.93], [4.04, 11.24, 7.95], [6.1, 2.59, 8.2], [8.0, 2.93, 8.12], [5.99, 4.35, 9.44], [6.02, 1.46, 9.6], [4.05, 2.79, 10.95], [6.14, 11.16, 10.91], [7.98, 11.24, 10.91], [6.01, 1.41, 12.34], [6.01, 4.22, 12.34], [4.05, 0.0, 13.74], [6.13, 2.81, 13.74], [7.99, 2.81, 13.74], [6.01, 4.22, 15.15], [6.01, 1.41, 15.15], [4.05, 2.81, 16.55], [6.13, 0.0, 16.55], [7.99, 0.0, 16.55], [6.01, 1.41, 17.96], [6.01, 4.22, 17.96], [4.05, 0.0, 19.36], [6.13, 2.81, 19.36], [7.99, 2.81, 19.36], [6.01, 4.21, 20.79], [6.02, 1.4, 20.74], [4.04, 2.81, 22.13], [6.14, 11.26, 22.1], [7.97, -0.01, 22.18], [6.01, 1.43, 23.45], [5.95, 4.32, 23.6], [4.04, 11.2, 25.43], [6.1, 2.59, 24.87], [7.95, 2.96, 24.84], [6.09, 1.38, 26.11], [6.01, 7.02, 6.93], [4.04, 5.62, 7.95], [6.1, 8.22, 8.2], [8.0, 8.55, 8.12], [5.99, 9.98, 9.44], [6.02, 7.08, 9.6], [4.05, 8.41, 10.95], [6.14, 5.54, 10.91], [7.98, 5.61, 10.91], [6.01, 7.03, 12.34], [6.01, 9.84, 12.34], [4.05, 5.62, 13.74], [6.13, 8.43, 13.74], [7.99, 8.43, 13.74], [6.01, 9.84, 15.15], [6.01, 7.03, 15.15], [4.05, 8.43, 16.55], [6.13, 5.62, 16.55], [7.99, 5.62, 16.55], [6.01, 7.03, 17.96], [6.01, 9.84, 17.96], [4.05, 5.62, 19.36], [6.13, 8.43, 19.36], [7.99, 8.43, 19.36], [6.01, 9.85, 20.78], [6.01, 7.08, 20.79], [4.05, 8.43, 22.21], [6.12, 5.6, 22.24], [7.98, 5.64, 22.21], [6.0, 7.0, 23.73], [6.01, 9.89, 23.62], [4.08, 5.6, 25.09], [6.14, 8.6, 24.89], [8.02, 8.43, 24.96], [6.02, 9.61, 26.41], [0.35, 5.27, 48.39], [0.11, 2.6, 49.21], [3.96, 5.58, 46.71], [6.64, 6.5, 46.63], [-0.04, 5.55, 44.35], [-0.05, 2.73, 44.35], [4.0, 5.55, 42.05], [6.68, 6.48, 42.05], [-0.04, 5.55, 39.74], [-0.05, 2.73, 39.74], [4.0, 5.55, 37.44], [6.68, 6.48, 37.44], [-0.04, 5.55, 35.14], [-0.05, 2.73, 35.14], [4.0, 5.55, 32.83], [6.68, 6.48, 32.83], [-0.2, 5.45, 30.45], [0.05, 2.64, 30.44], [4.11, 5.4, 29.07], [6.54, 6.37, 28.11], [3.04, 9.02, 48.39], [2.81, 6.35, 49.21], [6.65, 9.33, 46.71], [1.26, 10.25, 46.63], [2.65, 9.3, 44.35], [2.64, 6.48, 44.35], [6.69, 9.3, 42.05], [1.3, 10.23, 42.05], [2.65, 9.3, 39.74], [2.64, 6.48, 39.74], [6.69, 9.3, 37.44], [1.3, 10.23, 37.44], [2.65, 9.3, 35.14], [2.64, 6.48, 35.14], [6.69, 9.3, 32.83], [1.3, 10.23, 32.83], [2.7, 9.38, 30.52], [2.37, 6.61, 30.78], [6.86, 9.16, 28.32], [1.54, 9.93, 28.03], [5.73, 1.52, 48.39], [5.5, 10.1, 49.21], [1.26, 1.83, 46.71], [3.95, 2.75, 46.63], [5.35, 1.8, 44.35], [5.34, 10.23, 44.35], [1.31, 1.8, 42.05], [3.99, 2.73, 42.05], [5.35, 1.8, 39.74], [5.34, 10.23, 39.74], [1.31, 1.8, 37.44], [3.99, 2.73, 37.44], [5.35, 1.8, 35.14], [5.34, 10.23, 35.14], [1.31, 1.8, 32.83], [3.99, 2.73, 32.83], [5.42, 1.85, 30.56], [5.39, 10.26, 30.5], [1.79, 1.51, 28.44], [4.29, 2.81, 28.19]], "largest_force_eV_per_A": 0.07}, "notes_on_the_results": {"warnings": ["BaTiO₃'s bare levels, and so the dipole, are those of its partly filled plane, and may be far from a real surface's. So may the line-up, where the crystals hardly bond.", "r²SCAN inverts InSb's bands, at least with spin–orbit coupling, so its shifts are those of its p and s levels at Γ, which were told apart once beforehand. Its edges are less sure for that.", "The joined cell has rearranged, moving an atom of O in BaTiO₃ by 2.6 Å, and another search could end elsewhere."]}, "run_times": ["structure search with the learned potential PET-MAD and D3 (200 atoms): 531 s on 16 vCPUs (AMD EPYC).", "r²SCAN+rVV10 potentials and edges of a bulk crystal in our DFT code, 2 runs (2 to 5 atoms): 5 to 7 s each on 16 vCPUs (AMD EPYC, Intel Xeon).", "HSE06 band edges of a bulk crystal in our DFT code, 2 runs (2 to 5 atoms): 6 to 14 s each on 16 vCPUs (AMD EPYC, Intel Xeon).", "r²SCAN+rVV10 relaxation of a slab in our DFT code, 3 runs (60 to 200 atoms): 87 to 2,032 s each on 16 vCPUs (AMD EPYC, Intel Xeon).", "r²SCAN+rVV10 single point of a slab in our DFT code, 3 runs (60 to 200 atoms): 39 to 405 s each on 16 vCPUs (AMD EPYC)."]}